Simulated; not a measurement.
{"formula": "CuAu2F8", "space_group": "P2_1/c", "property": "pair of antisites", "of": {"defect": "Au and Cu on each other's sites", "charge": 0}, "method": {"name": "r²SCAN supercell, relaxed in a fixed cell", "program": "dft", "known_error": "It wasn't checked against measurement; in our tests larger cells changed it by up to 0.52 eV, and may change it by more where the two atoms aren't neighbours or leave their sites."}, "notes": ["Two nearby atoms of unlike elements, from among Au and Cu, were exchanged in a ferromagnetic supercell of 88 atoms that repeats every 10.6 Å, and all atoms were relaxed in the fixed cell.", "Only the neutral defect was calculated, though in a crystal with a gap a charged one may cost less.", "The values leave out spin–orbit coupling.", "The remaining notes are on the crystal's structure and ground state.", "r²SCAN can choose the wrong magnetic order, or give one to a crystal that really has none."], "caution": "The crystal's structure or ground state is in some doubt; see the notes after the results.", "values": {"energy_to_exchange_two_nearby_atoms_eV": 1.4}, "structure": {"cell": {"a": 5.31, "b": 10.902, "c": 7.626, "beta": 136.75}, "sites": [["Cu", "2a", 0, 0, 0], ["Au", "4e", 0.2328, 0.1828, 0.7615], ["F", "4e", 0.082, 0.0273, 0.7944], ["F", "4e", 0.0829, 0.726, 0.2478], ["F", "4e", 0.3722, 0.1626, 0.2281], ["F", "4e", 0.4506, 0.5909, 0.7426]], "relaxed_in": "r²SCAN", "starting_structure": "a guess, made by putting other elements into another crystal's structure, and relaxing or resizing it with learned potentials"}, "ground_state": {"method": "r²SCAN", "program": "dft", "energy_above_hull_meV_per_atom": 0, "magnetic_order": "ferromagnetic"}, "notes_on_the_results": {"notes": ["The cheapest pair is Au–Cu (3.48 Å), whose exchange takes 1.40 eV.", "The mean distance to the atoms that were nearest to each site goes from 1.95 to 1.79 Å with Cu on Au's site (4 F) and from 1.93 to 2.12 Å with Au on Cu's site (4 F).", "The exchanged atoms' moments: Cu +0.0 μB, against +0.8 on its own site; Au +0.5 μB, against +0.0 on its own site. Each is counted in a sphere whose size follows the atom's shortest bond, so part of a change can come from that. The crystal's gap in r²SCAN is 1.01 eV, and the swap leaves 1.0 empty states in it, about 0.5 eV above the valence band. Further empty levels lie down to about 0.2 eV under the conduction band.", "A learned potential (PET-OMat) gave DFT its first guesses, and found no other low minimum by pushing the atoms around this pair, leaving aside any in which it goes back. Also relaxed: Au–Cu (3.62 Å), 0.05 eV higher; Au–Cu (3.72 Å), 0.11 eV higher.", "The remaining notes are on the crystal's structure and ground state.", "Without a U, the gap in r²SCAN of a compound with moments on an open d shell can be several times too narrow."]}, "run_times": {"this_property": ["The learned potential PET-OMat, relaxations of a supercell with an antisite pair (88 atoms, 3 defect positions): 1.9 min on 16 vCPUs (AMD EPYC).", "r²SCAN relaxation in a fixed cell, 5 runs (88 atoms, 6 k-points, spin-polarised): from 72 s (7 steps) to 2.2 min (6 steps) on 16 vCPUs (AMD EPYC), summing to 7.6 min.", "r²SCAN single point, 10 runs (spin-polarised): from 22 s (22 atoms, 64 k-points) to 2.1 min (88 atoms, 16 k-points) on 16 vCPUs (AMD EPYC), summing to 12 min.", "r²SCAN single point (22 atoms, 24 k-points, spin-polarised): 24 s on 4 vCPUs (AMD EPYC).", "Together these used 5.7 vCPU-hours.", "Its runs, timed or not, include those on the perfect crystal."]}}